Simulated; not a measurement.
{"film": "amorphous InGaZnO₄ (cooled at 270 K/ps)", "defect": "one Cl in place of an O", "series": "Cl atoms in place of O in amorphous InGaZnO₄ (cooled at 270 K/ps), from site to site", "method": "Plane-wave PAW DFT in our DFT code, at the one k-point (¼, ¼, ¼) and at the film's own fixed lattice. r²SCAN found the structures, with the middle of a smooth cutoff at 330 eV in the searches and then at 540 eV. HSE06, DD-PBE0 and HISS are single points at those structures, at 510 eV. DD-PBE0 has 1/ε∞ = 0.279 of exact exchange, by the film's calculated ε∞, and HISS is a double range-separated hybrid. An even number of electrons was relaxed without spin, and then tested for a lower magnetic state in r²SCAN, but not in the hybrids. \"HSE06, relaxed\" is no single point, but has each structure converged again in HSE06. At each charge DFT relaxed starting structures about the site. Where a first round of those gave a form of the wanted sort, with an even number of electrons, a learned potential proposed more. The lowest form of that sort was taken, which needn't be the lowest in the cell. Where hops were searched, it then settled, step by step, into any lower minimum that it reaches with its charge kept, either over less than 0.2 eV or, if that minimum is no hop away, by a way no higher than its lowest hop. The film wasn't annealed about it. At +1 it's the ion Cl⁻ at the chosen O's site, or within 2.5 Å of it. At −1, r²SCAN searched for a form that traps two further electrons on metals, of which one lies within 4.2 Å of that site or of the ion. Where there is none, or the level (+1/−1) lies over the conduction edge, it's a shallow donor as far as this search shows, and any such trap is at most metastable. Its starts had the ion at or beside its site, so that form and level are for an ion that has had no time to diffuse away. Parting into a neutral vacancy and a distant ion is often lower, and is estimated apart, where both were calculated. That adds the vacancy's formation energy to that of the added ion that is its cell's lowest in r²SCAN, with no interaction or barrier. Charge 0 wasn't searched, since all three traps of one electron that we tested gave it to the band in a larger cell. A hop moves the defect by over 1.5 Å, or changes which anions are bonded to each other. It keeps its charge all the way, and in r²SCAN has a barrier back of at least 0.15 eV. Ways on which the charge leaves for a band weren't aimed at, and don't count. A move of under 2.5 Å counts only if the ion both loses a metal and gains one. Changing places with an O was hardly searched. A hop may only cross the void that it's in, and leaving that can take several times as much, so the lowest doesn't show how mobile it is. Its hops were aimed at places between the film's atoms. Most leave its own site vacant, though an O may move in. Those by way of a second vacancy, which may be far lower, weren't searched. A hop's barrier is r²SCAN's highest saddle over the start, with no zero-point energy or correction for images. Where it has several, those within 0.1 eV of that one were tested too, and some lower ones, as where its prefactor is large. Its rate adds the waiting time over any of them that lengthens the wait by a quarter or more in some method. An untested one may still be the slowest. A rate is along that one way, and counts no time in any minimum but the start. A hop's end may fall further. A single hop may be undone, so these aren't the activation energies of diffusion. Climbing-image nudged elastic bands (NEBs) ran towards the likeliest neighbouring minima. A saddle was sought at each hump, and any that converged was relaxed down both sides, until saddles, or NEBs with no hump, joined the two ends, or a few rounds had run. The lowest hops found are given, with each sort of end in turn. Rates are from harmonic transition-state theory with quantum modes and no thermal expansion, times Skodje and Truhlar's tunnelling factor for a parabolic barrier. A prefactor is one saddle's rate divided by exp(−barrier/kT), so it includes the zero-point energy, which the barrier leaves out. Every method's rate has r²SCAN's prefactor, in which any other mode within 15 cm⁻¹ of zero counts as 15. The modes are the whole cell's, at the lower cutoff. Structures and charges are r²SCAN's. A way that was still unjoined after a few rounds of NEBs was dropped, unless those put it under every joined hop, in which case more were run. In, Ga and Zn count as bonded to O, F or N within 2.65, 2.35 and 2.5 Å, and to Cl within 0.35 more. Two anions are bonded within 2.1 Å, or 2.3 with Cl. A metal's count of O leaves out an added O₂. Its bond to O is broken or made if it passes that length by 0.15 Å on both sides.", "film's_making": "The film is modelled by 8 cubic, periodic and stoichiometric cells of 168 atoms, with no surface and no hydrogen of their own. A learned potential cooled each from a melt, at 270 K/ps from 1,900 to 700 K, at no pressure. r²SCAN relaxed the cells to zero pressure, though a cube keeps a shear stress of about 1 GPa, and aged them: it put a vacancy (neutral, and +2) or a proton at each O, or a hydride beside each metal atom, relaxed, undid that and relaxed again, and kept any form that was over 0.04 eV lower with no O–O or metal–metal bond. A wider search can still find lower ones. A sputtered or ALD film isn't made so, and its structure may differ.", "known_errors": "At 14 sites of seven such defects in two compositions, r²SCAN's search was repeated with about twice the starts and paths. Two, of F and Cl in an O's place, found lower starts and hadn't ended. Of the others' 14 lowest barriers, eight stayed within 0.05 eV, and six fell, by 3 to 23%, so a lower hop is often missed. Converged again in cells four times as large, in r²SCAN at the lower cutoff, 13 barriers moved by 0.06 eV (root mean square; 4% of their mean), and one of them by about 20%. Another, which moves 26 atoms, didn't converge there. At the same structures, 94 r²SCAN barriers, none of them O₂'s, differed in VASP by 0.05 eV (root mean square; 4% of their mean), and the oxide ion's by 9%. Against the RPA at the same structures, 131 barriers of F, Cl, N₂ and the oxide ion differed by 8% in r²SCAN, 4% in HSE06, 5% in DD-PBE0 and 14% in HISS (root mean squares, over their mean of 1.3 eV). These defects' prefactors weren't tested, and nor was the harmonic approximation.", "lab_check": "We know of no measured barrier or rate that is surely this defect's, so these values are unchecked.", "cell": {"atoms": "In24 Ga24 Zn24 O96", "side_Å": 13.05, "film's_density_g/cm³": 5.75}, "site": "cell 2, site 133 (InGaZn2), an O that was chosen at random, apart from its cell's others", "charges": [{"charge": "+1", "start": {"it_is": "a chloride ion", "its_anions": [{"atom": "Cl", "its_metals_(and_how_many_O_each_has)": "Ga at 2.26 Å (3 O), Zn at 2.41 Å (3 O), Zn at 2.73 Å (4 O)", "Bader_charge_e": -0.64}]}, "search": "36 relaxations at neighbouring places, 38 NEBs and 28 saddles, some of which may be the same", "hops": [{"hop": "Cl moves to another place", "its_move_Å": 2.21, "its_metals": {"kept": "Zn", "lost": "GaZn", "gained": "Zn2"}, "from_its_site_at_the_start_and_the_end_Å": [1.6, 2.2], "an_O_ends_within_1_Å_of_where_it_was": false, "saddles_on_the_way": 5, "at_the_highest": "a rearrangement on the way", "film's_change": {"furthest_move": "Zn by 2.47 Å", "move_over_0.5_Å": "6 Zn, 1 Cl, 8 O, 1 Ga and 1 In", "bonds_broken": "2 In–O and 9 Zn–O", "bonds_made": "4 In–O, 1 Ga–O and 7 Zn–O"}, "saddle": {"its_unstable_mode_moves_most": "Zn", "its_anions": [{"atom": "Cl", "its_metals_(and_how_many_O_each_has)": "Zn at 2.29 Å (2 O), Zn at 2.45 Å (3 O), Zn at 2.70 Å (4 O)", "Bader_charge_e": -0.64}], "moving_O's_metals": "Ga at 1.84 Å (5 O), Zn at 2.00 Å (5 O), In at 2.35 Å (6 O)", "atoms_within_3.5_Å_of_the_moving_O_xyz": "O 0.00 0.00 0.00; Ga 0.26 1.71 0.63; Zn -0.22 -0.81 1.82; In 2.02 0.16 -1.19; O 1.06 0.82 2.44; O 1.95 2.06 -0.01; O -0.82 2.62 -0.92; Zn -0.77 1.42 -2.51; O 0.13 -2.85 0.86; Zn -2.47 -0.84 -1.52; O 0.81 0.42 -2.93; O 1.70 -1.89 -1.76; O -1.79 0.27 2.80; O -1.66 -2.48 -1.63; O -0.63 2.90 1.74; Ga 1.53 -3.08 -0.35; Zn -1.82 -2.94 0.33", "imaginary_wavenumber_cm⁻¹": 46}, "end": {"it_is": "a chloride ion", "its_anions": [{"atom": "Cl", "its_metals_(and_how_many_O_each_has)": "Zn at 2.33 Å (3 O), Zn at 2.41 Å (4 O), Zn at 2.70 Å (3 O)", "Bader_charge_e": -0.64}]}, "end_over_the_start_eV": {"r²SCAN": 0.12, "HSE06": -0.06, "DD-PBE0": -0.09, "HISS": -0.21, "HSE06, relaxed": -0.05}, "barrier_eV": {"r²SCAN": 1.05, "HSE06": 0.96, "DD-PBE0": 0.95, "HISS": 0.9, "HSE06, relaxed": 0.97}, "barrier's_range_across_methods": {"eV": 0.15, "percent_of_their_mean": 15}, "zero-point_change_eV": 0.01, "other_saddles_that_slow_it": [{"over_r²SCAN's_highest_eV": {"r²SCAN": -0.13, "HSE06": -0.08, "DD-PBE0": -0.08, "HISS": -0.04}, "imaginary_wavenumber_cm⁻¹": 156, "zero-point_change_eV": 0.0, "prefactor_THz": {"100 °C": 2.2, "250 °C": 2.4, "400 °C": 2.4}}, {"over_r²SCAN's_highest_eV": {"r²SCAN": -0.15, "HSE06": -0.09, "DD-PBE0": -0.09, "HISS": -0.07}, "imaginary_wavenumber_cm⁻¹": 120, "zero-point_change_eV": 0.02, "prefactor_THz": {"100 °C": 1.1, "250 °C": 1.3, "400 °C": 1.3}}], "rates": {"100 °C": {"prefactor_THz": 3.9, "log10_of_the_rate_per_second": {"r²SCAN": -1.6, "HSE06": -0.5, "DD-PBE0": -0.4, "HISS": 0.1, "HSE06, relaxed": -0.7}, "range_in_decades": 1.8}, "250 °C": {"prefactor_THz": 4.5, "log10_of_the_rate_per_second": {"r²SCAN": 2.4, "HSE06": 3.1, "DD-PBE0": 3.2, "HISS": 3.5, "HSE06, relaxed": 3.0}, "range_in_decades": 1.1}, "400 °C": {"prefactor_THz": 4.8, "log10_of_the_rate_per_second": {"r²SCAN": 4.6, "HSE06": 5.1, "DD-PBE0": 5.2, "HISS": 5.4, "HSE06, relaxed": 5.0}, "range_in_decades": 0.8}}, "notes": ["Its rates count the other saddles given too, while the barrier and the prefactor beside them are those of r²SCAN's highest alone. A height over it is from single points at both saddles, as the search left them, with spin tested only at a narrow gap. Relaxed HSE06 takes HSE06's.", "Much of the cell rearranges on the way, so its barrier and prefactor may depend strongly on the cell's size."]}], "barriers_of_the_other_hops_that_were_found,_in_r²SCAN_at_the_lower_cutoff_eV": [2.15, 2.27, 2.46], "notes": ["While its hops were searched, it settled 0.14 eV under the first search's lowest form, in r²SCAN, and they start from there."]}], "note_on_the_runs": "A run of rough relaxations has up to four, with the time of all and the steps of the longest.", "run_times": ["rough r²SCAN relaxations of a search, in our DFT code, 10 runs (168 atoms): 704 to 1,547 s each on 4 vCPUs (AMD EPYC, Intel Xeon).", "rough r²SCAN bands, with their saddles and descents, in our DFT code, 38 runs (168 atoms): 272 to 5,815 s each on 4 vCPUs (AMD EPYC, Intel Xeon).", "r²SCAN saddle search and single point, in our DFT code (168 atoms): 240 s on 8 vCPUs (AMD EPYC).", "single points in HSE06, DD-PBE0, HISS, with the search for lower states, in our DFT code, 2 runs (168 atoms): 46 to 48 s each on one H100.", "HSE06 saddle search and single point, in our DFT code (168 atoms): 36 s on one H100.", "r²SCAN relaxation and single point, in our DFT code (168 atoms): 262 s on 8 vCPUs (Intel Xeon).", "HSE06 relaxation and single point, in our DFT code (168 atoms): 48 s on one H100.", "the whole cell's rough r²SCAN force constants, by finite differences, in our DFT code, 5 runs (168 atoms): 185 to 255 s each on one H100.", "single points in r²SCAN, HSE06, DD-PBE0, HISS, with the search for lower states, in our DFT code, 4 runs (168 atoms): 52 to 89 s each on one H100."]}